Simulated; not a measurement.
{"formula": "CaNi4Si6", "space_group": "I-42m", "property": "orbital make-up of the electronic states", "method": {"name": "r²SCAN, with Löwdin's projections of the states", "program": "our DFT code", "known_error": "In our tests on 61 crystals, our DFT code and VASP agreed within 0.05 eV on a centre and 1 point on a share nine times in ten, but another choice of orbitals often changes a share by 10 to 60% of itself, and typically moves a centre by 0.1 eV, or by 0.3 for an early metal's d and 0.7 for a metal's p."}, "notes": ["Our DFT code projects the states on free atoms' orbitals, made orthogonal by Löwdin's method, and our own script averages over energy, so counts and shares are approximate.", "A shell's centre is the mean energy of the middle 80% of its filled states, over all its element's atoms, and its marks are the means around their 10% and 90% points. Its count includes its share of the bonds, so a formally empty shell has one too.", "Energies are from the Fermi level, and states are counted down to −12 eV, or −17 for Si 3p. A shell may have gaps between its marks, so its centre is a mean and needn't be a level. Weight in a distant band can pull a mark far out, and the centre too.", "Densities of states are of both spins, and are converged to about 5%, except beside narrow peaks and in dips. Those at the Fermi level are averaged over about 0.1 eV, so beside a steep edge they take in its tail.", "The rest of the states lies in shells that aren't named, such as most elements' outer s, or in no orbital, as between the atoms. Most metals' empty p shells aren't projected on, so their neighbours' counts and shares take in part of that weight.", "The empty d shell of Ca is projected on for the shares, and not for the counts.", "The d shell of Ca is wide enough to take in part of the neighbours' states, so its weight at the Fermi level can be too high."], "values": {"filled_shells": {"Ni 3d": {"electrons_per_atom": 8.9, "centre_eV": -3.26, "lower_mark_eV": -5.1, "upper_mark_eV": -1.8}, "Si 3p": {"electrons_per_atom": 2.9, "centre_eV": -4.4, "lower_mark_eV": -8.8, "upper_mark_eV": -1.2}}, "states_at_the_fermi_level_per_eV_per_atom": 0.32, "mean_states_per_eV_per_atom_in_ranges_from_the_fermi_level": {"−1.5 to 0 eV": 0.32, "−0.3 to 0 eV": 0.27, "0 to 0.3 eV": 0.36, "0 to 1.5 eV": 0.38}, "shares_at_the_fermi_level_percent": {"Si 3p": 45, "Ni 3d": 33, "Ca 3d": 7, "the rest": 16}, "states_at_the_fermi_level_per_eV_per_atom_of_its_element": {"Ca 3d": 0.25, "Ni 3d": 0.28, "Si 3p": 0.26}}, "structure": {"cell": {"a": 6.058, "c": 8.41}, "sites": [["Ca", "2a", 0, 0, 0], ["Ni", "8i", 0.1624, 0.1624, 0.3988], ["Si", "4c", 0, 0.5, 0], ["Si", "8i", 0.1994, 0.1994, 0.6793]], "relaxed_in": "r²SCAN", "starting_structure": "a guess, made by putting other elements into a known structure and scaling its cell"}, "ground_state": {"method": "r²SCAN", "program": "our DFT code", "energy_above_hull_meV_per_atom": 143, "magnetic_order": "none"}, "notes_on_the_results": {"notes": ["Within 1.5 eV of the Fermi level the density of states, per eV and atom and averaged over about 0.1 eV, is highest (0.46) at +0.65 eV. Within 1.5 eV of the Fermi level it is lowest (0.26) at +0.90 eV."]}, "run_times": {"this_property": ["Our DFT code, r²SCAN single point with density of states, 2 runs (11 atoms, 8×8×8 k-mesh, 15×15×15 k-mesh for the density of states): 31 to 34 s each on 16 vCPUs (AMD EPYC).", "Of these, the runs added for the analysis of the shells (methods run: r²SCAN) used 8.3 vCPU-minutes.", "Of these, the runs added for the analysis of the Fermi level (methods run: r²SCAN) used 9.1 vCPU-minutes.", "A calculation may also rest on runs that weren't added for it."]}}